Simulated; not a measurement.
{"formula": "Ba3CrN4", "space_group": "Pbca", "property": "Bader charges", "method": {"name": "r²SCAN, with Bader's analysis of the density", "program": "our DFT code", "known_error": "In our tests on over 100 crystals, our DFT code's and VASP's mean charges of an element differed by 0.01 e in the median, and by about 0.3 e at most, in perchlorates, where our DFT code's match a calculation with all the electrons."}, "notes": ["A Bader charge is not an oxidation state: in a salt it's usually smaller, and in an alloy it also counts how the atoms share the space.", "Our own script averages the atoms' charges, and gives any maximum of the density on a bond between two like atoms of a non-metal or metalloid to those atoms.", "The remaining notes are on the crystal's structure and ground state.", "The gap in r²SCAN is typically 20 to 30% too narrow, by our tests."], "caution": "The crystal's structure or ground state is in some doubt; see the notes after the results.", "values": {"mean_charges_e": {"Ba": 1.41, "Cr": 1.75, "N": -1.49}, "mean_basin_volumes_Å3": {"Ba": 26.1, "Cr": 7.7, "N": 18.2}}, "structure": {"cell": {"a": 10.211, "b": 11.785, "c": 10.571}, "sites": [["Ba", "8c", 0.0321, 0.1065, 0.128], ["Ba", "8c", 0.1217, 0.6446, 0.0283], ["Ba", "8c", 0.1983, 0.1182, 0.7265], ["Cr", "8c", 0.2007, 0.113, 0.405], ["N", "8c", 0.0812, 0.0182, 0.3517], ["N", "8c", 0.1279, 0.2179, 0.4942], ["N", "8c", 0.1919, 0.5398, 0.5036], ["N", "8c", 0.2132, 0.6702, 0.2773]], "relaxed_in": "r²SCAN", "starting_structure": "a guess, made by putting other elements into another crystal's structure, and relaxing or resizing it with learned potentials"}, "ground_state": {"method": "r²SCAN", "program": "our DFT code", "energy_above_hull_meV_per_atom": 0, "magnetic_order": "none"}, "notes_on_the_results": {"notes": ["The remaining notes are on the crystal's structure and ground state.", "Learned potentials relaxed some other structures of this formula and put them higher, and DFT didn't calculate them, so one may still be lower."]}, "run_times": {"this_property": ["Our DFT code, r²SCAN single point with Bader charges (64 atoms, 36 k-points): 2.1 min on 16 vCPUs (Intel Xeon)."]}}